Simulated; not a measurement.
{"material": "P2₁/c NdS₂(100) on Pnma CaZrO₃(010)", "family": "junctions of semiconductors and insulators", "design": {"substrate": "CaZrO3", "film": "NdS2", "fit": 1}, "method": "One abrupt interface between two stoichiometric slabs in vacuum, at 0 K, with the film strained to the substrate. Indices are on the axes of each space group's standard setting. Each crystal was relaxed beforehand in r²SCAN+rVV10 in VASP. The learned potential PET-MAD ranked its faces and endings, and with D3 chose the arrangement, and but for magnetic metals and some other magnets set the film's thinning and inner displacements and each slab's far face, which DFT holds as they are. r²SCAN+rVV10 in our DFT code (PAW, 480 eV, dipole correction) relaxed up to 6 Å on each side of the interface, and the same atoms of each slab alone, for up to three pairs of endings. The values are those of the pair with the highest work of separation less the cost of its two cuts, which is the potential's less what the bare slabs gain in DFT. Band edges are those of the unstrained bulk crystals in HSE06, plus any spin–orbit shift from r²SCAN in VASP, lined up by the atoms' potentials in each slab's middle, and followed to the interface along any field there.", "check_against_measurements": {"summary": "The valence offsets were compared with published measurements on 103 pairs, whatever face was measured, and the conduction offsets on 40, many of them derived from measured gaps. They were 0.91 and 0.93 eV off (root mean square). Half of the valence offsets were within 0.38 eV, but 19 missed by over 1 eV, and the worst by 3.9 eV. Sorted afterwards, those with a face that is said to be made neutral by a partly filled plane, or with a warning of a field, did no better than predicting no change, and those with a gap of over 6 eV were about 1.2 eV off. The work and the dipole are unchecked. About a fifth of the library was added after this comparison: most of its magnets, ordered alloys and semimetals, every crystal of over 24 atoms, and those with Pr, Nd or a noble gas.", "properties": {"valence offset": {"bar": "missed, with a mean error in a change of 0.92 eV, against a bar of 0.35 and 1.76 for predicting no change", "least_change_taken_as_resolved": "0.95 eV"}, "conduction offset": {"bar": "missed, with a mean error in a change of 0.70 eV, against a bar of 0.35 and 1.42 for predicting no change", "least_change_taken_as_resolved": "0.95 eV"}}}, "warnings": ["The 4f electrons of Nd are held in the core, as for a trivalent atom, by pslibrary's PAW files with an added f projector that was set by agreement with VASP.", "In real NdS₂, 4f levels can lie inside this gap, which may then be narrower, and neither code has them.", "Nothing tests how far the two crystals would react in time, or whether this interface could be grown. Other faces, endings or oxygen contents can give very different values."], "caution": "Some of these results are doubtful; see the notes after them.", "substrate": {"formula": "CaZrO3", "space_group": "Pnma", "lattice_lengths_A": [5.766, 7.999, 5.572], "face": "(010)", "cells_in_the_ending": 1, "outer_planes_before_relaxing": "O₂, Zr₂ at 0.5 Å, O₂ at 0.9 Å, Ca₂O₂ at 2.5 Å", "on_the_relaxed_bare_face": "each element's outermost atom lies at a depth of 0.0 Å for O, 0.4 Å for Zr and 2.2 Å for Ca", "hse06_gap_eV": 5.63, "r2scan_rvv10_gap_without_spin_orbit_coupling_eV": 4.57, "spin_orbit_coupling_included": true, "bare_ionisation_energy_eV": 7.03, "bare_electron_affinity_eV": 1.4}, "film": {"formula": "NdS2", "space_group": "P2_1/c", "lattice_lengths_A": [8.099, 4.035, 8.038], "face": "(100)", "cells_in_the_ending": 1, "outer_planes_before_relaxing": "S₂, Nd₂ at 0.7 Å, S₄ at 3.0 Å", "on_the_relaxed_bare_face": "each element's outermost atom lies at a depth of 0.0 Å for S and 0.8 Å for Nd", "note": "The lattice lengths are the unstrained crystal's, and the bare levels the strained film's.", "hse06_gap_eV": 1.02, "r2scan_rvv10_gap_without_spin_orbit_coupling_eV": 0.57, "spin_orbit_coupling_included": true, "bare_ionisation_energy_eV": 6.01, "bare_electron_affinity_eV": 5.0}, "fit": "2 cells of NdS₂(100) on 2 of CaZrO₃(010), with [001] along [101], in 64.3 Å² and 172 atoms; the film is strained by +1.2% and −2.2% in the plane and +0.5% along its normal", "values": {"valence_offset_eV": 2.7, "conduction_offset_eV": -1.92, "work_of_separation_J_per_m2": 1.39, "shortest_distance_across_A": 2.26, "interface_dipole_eV": 1.68, "alignment": "straddling (type I), with the lower conduction edge in NdS₂ and the higher valence edge in NdS₂"}, "standard_errors": {}, "definitions": {"valence_offset_eV": "The film's valence edge less the substrate's.", "conduction_offset_eV": "The film's conduction edge less the substrate's.", "work_of_separation_J_per_m2": "The energy to part the interface into two relaxed slabs, with the film still strained.", "shortest_distance_across_A": "The shortest distance between an atom of the substrate and one of the film.", "interface_dipole_eV": "How far joining raises the film's levels against the substrate's, from where a common vacuum level puts them."}, "search": ["the learned potential PET-MAD, with D3's dispersion, relaxed 32 placings of 2 pairs of endings, and has a work of separation of 1.36 J/m² for this one", "CaZrO₃ ends, before relaxing and in one cell of its face, in O₂, Zr₂ at 0.5 Å, O₂ at 0.9 Å, Ca₂O₂ at 2.5 Å", "NdS₂ ends, before relaxing and in one cell of its face, in S₂, Nd₂ at 0.7 Å, S₄ at 3.0 Å", "the potential has no spin, and was given La in place of Nd"], "other_endings": ["in the same DFT with CaZrO₃ ending in Ca₂O₂, O₂ at 1.5 Å, Zr₂ at 2.0 Å, O₂ at 2.5 Å, which ranks 0.15 J/m² behind: valence offset +2.82 eV, conduction offset −1.79 eV, dipole +2.98 eV and work of separation 1.25 J/m², with a bare ionisation energy of 5.85 eV for CaZrO₃ and Nd–O nearest across (its joined cell's furthest atom, of Ca, moved 0.37 Å)"], "bonding": "shortest distance across 2.26 Å (Nd–O, the film's atom first); contacts within 1.17 times their covalent radii and 0.7 Å of both atoms' shortest: Nd–O 4.7 per nm² at 2.26–2.69 Å, S–Zr 6.2 per nm² at 2.63–2.69 Å", "structure": {"cell_A": [[5.572, 5.766, 0.0], [-5.572, 5.766, 0.0], [0.0, 0.0, 56.0]], "symbols": "Ca Ca O O O O Zr Zr O O Ca Ca O O O O Zr Zr O O Ca Ca O O O O Zr Zr O O Ca Ca O O O O Zr Zr O O Ca Ca O O O O Zr Zr O O Ca Ca O O O O Zr Zr O O Ca Ca O O O O Zr Zr O O Ca Ca O O O O Zr Zr O O Ca Ca O O O O Zr Zr O O Ca Ca O O O O Zr Zr O O S S Nd Nd S S S S Nd Nd S S S S Nd Nd S S S S Nd Nd S S S S Nd Nd S S S S Nd Nd S S S S Nd Nd S S S S Nd Nd S S S S Nd Nd S S S S Nd Nd S S S S Nd Nd S S S S Nd Nd S S", "substrate_atoms": 100, "positions_from_the_learned_potential_A": [[-2.64, 6.11, 6.75], [-0.14, 3.23, 6.75], [-2.25, 8.35, 6.57], [5.04, 5.46, 6.57], [1.05, 1.76, 8.09], [1.74, 4.64, 8.09], [-5.55, 5.78, 8.5], [2.77, 2.89, 8.5], [-1.03, 9.71, 8.93], [-1.75, 6.83, 8.93], [2.84, 5.46, 10.55], [-0.06, 8.34, 10.55], [2.19, 3.13, 10.55], [-4.98, 6.01, 10.55], [-1.69, 6.92, 12.08], [-1.1, 9.8, 12.08], [2.79, 2.88, 12.53], [0.0, 0.0, 12.53], [1.69, 4.61, 12.99], [1.1, 1.73, 12.99], [-2.86, 6.07, 14.53], [0.08, 3.18, 14.53], [-2.19, 8.41, 14.53], [4.97, 5.53, 14.53], [1.1, 1.73, 16.08], [1.69, 4.61, 16.08], [0.0, 0.0, 16.53], [2.79, 2.88, 16.53], [-1.1, 9.8, 16.98], [-1.69, 6.92, 16.98], [2.86, 5.46, 18.53], [-0.08, 8.35, 18.53], [2.19, 3.12, 18.53], [-4.97, 6.0, 18.53], [-1.66, 6.94, 20.03], [-1.13, 9.83, 20.02], [-2.78, 8.64, 20.52], [-0.01, 11.51, 20.52], [1.67, 4.59, 21.0], [1.12, 1.71, 20.99], [-2.9, 6.03, 22.58], [0.11, 3.2, 22.56], [-2.12, 8.38, 22.51], [4.92, 5.49, 22.51], [1.17, 1.61, 23.97], [1.64, 4.5, 24.0], [5.5, 5.83, 24.43], [-2.75, 8.66, 24.43], [-0.93, 9.64, 24.89], [-1.8, 6.82, 24.95], [2.93, 6.11, 6.75], [-0.14, 8.99, 6.75], [-2.25, 2.58, 6.57], [-0.53, 5.46, 6.57], [1.05, 7.53, 8.09], [-3.83, 4.64, 8.09], [0.02, 5.78, 8.5], [2.77, 8.66, 8.5], [-1.03, 3.95, 8.93], [3.82, 6.83, 8.93], [-2.73, 5.46, 10.55], [-0.06, 2.58, 10.55], [2.19, 8.9, 10.55], [0.6, 6.01, 10.55], [3.88, 6.92, 12.08], [-1.1, 4.03, 12.08], [2.79, 8.65, 12.53], [0.0, 5.77, 12.53], [-3.88, 4.61, 12.99], [1.1, 7.5, 12.99], [2.71, 6.07, 14.53], [0.08, 8.95, 14.53], [-2.19, 2.64, 14.53], [-0.6, 5.53, 14.53], [1.1, 7.5, 16.08], [-3.88, 4.61, 16.08], [0.0, 5.77, 16.53], [2.79, 8.65, 16.53], [-1.1, 4.03, 16.98], [3.88, 6.92, 16.98], [-2.71, 5.46, 18.53], [-0.08, 2.58, 18.53], [2.19, 8.89, 18.53], [0.6, 6.0, 18.53], [3.91, 6.94, 20.03], [-1.12, 4.05, 20.06], [2.79, 8.63, 20.52], [0.0, 5.76, 20.52], [-3.9, 4.59, 21.0], [1.12, 7.47, 21.01], [2.65, 6.06, 22.62], [0.15, 8.92, 22.64], [-2.16, 2.62, 22.52], [-0.63, 5.55, 22.52], [1.14, 7.4, 24.13], [-3.93, 4.48, 24.06], [-0.11, 5.78, 24.49], [-2.65, 2.9, 24.48], [-0.91, 3.87, 24.82], [3.74, 6.74, 24.87], [0.19, 3.16, 49.43], [3.07, 5.95, 49.41], [0.1, 6.07, 48.6], [-2.47, 2.95, 48.55], [1.47, 4.95, 46.33], [-0.81, 1.49, 46.32], [1.78, 7.03, 46.29], [-1.5, 4.71, 46.29], [3.13, 5.91, 44.0], [0.17, 3.23, 44.02], [-2.52, 3.07, 43.25], [0.21, 6.02, 43.27], [0.2, 3.13, 41.11], [3.04, 5.95, 41.1], [0.11, 6.06, 40.37], [-2.5, 2.96, 40.34], [1.47, 4.94, 38.13], [-0.82, 1.51, 38.12], [1.78, 7.02, 38.09], [-1.5, 4.69, 38.1], [3.14, 5.91, 35.86], [0.17, 3.23, 35.89], [-2.52, 3.07, 35.11], [0.21, 6.02, 35.13], [0.2, 3.13, 32.97], [3.04, 5.95, 32.96], [0.11, 6.06, 32.23], [-2.5, 2.97, 32.2], [1.51, 4.91, 29.99], [-0.91, 1.49, 29.96], [1.76, 7.0, 29.95], [-1.53, 4.76, 29.98], [3.02, 6.01, 27.63], [-0.08, 3.27, 27.78], [-2.86, 3.13, 27.11], [0.21, 6.01, 27.09], [-2.59, 6.04, 49.43], [0.29, 8.83, 49.41], [2.89, 3.19, 48.6], [-5.26, 5.83, 48.55], [-1.32, 7.83, 46.33], [-3.59, 4.37, 46.32], [-1.01, 9.92, 46.29], [1.29, 1.83, 46.29], [0.35, 8.79, 44.0], [-2.61, 6.11, 44.02], [-5.31, 5.96, 43.25], [3.0, 3.13, 43.27], [-2.59, 6.01, 41.11], [0.25, 8.83, 41.1], [2.9, 3.17, 40.37], [-5.28, 5.85, 40.34], [-1.31, 7.83, 38.13], [-3.6, 4.39, 38.12], [-1.01, 9.91, 38.09], [1.28, 1.81, 38.1], [0.35, 8.79, 35.86], [-2.61, 6.12, 35.89], [-5.3, 5.96, 35.11], [3.0, 3.14, 35.13], [-2.59, 6.01, 32.97], [0.25, 8.83, 32.96], [2.9, 3.17, 32.23], [-5.28, 5.85, 32.2], [-1.33, 7.83, 29.85], [-3.63, 4.41, 29.99], [-0.93, 9.86, 29.7], [1.21, 1.85, 29.92], [-0.1, 8.87, 26.95], [-2.69, 6.15, 27.77], [0.24, 0.27, 27.02], [2.58, 3.19, 27.04]], "relaxed_positions_A": [[-2.64, 6.11, 6.75], [-0.14, 3.23, 6.75], [-2.25, 8.35, 6.57], [5.04, 5.46, 6.57], [1.05, 1.76, 8.09], [1.74, 4.64, 8.09], [-5.55, 5.78, 8.5], [2.77, 2.89, 8.5], [-1.03, 9.71, 8.93], [-1.75, 6.83, 8.93], [2.84, 5.46, 10.55], [-0.06, 8.34, 10.55], [2.19, 3.13, 10.55], [-4.98, 6.01, 10.55], [-1.69, 6.92, 12.08], [-1.1, 9.8, 12.08], [2.79, 2.88, 12.53], [0.0, 0.0, 12.53], [1.69, 4.61, 12.99], [1.1, 1.73, 12.99], [-2.86, 6.07, 14.53], [0.08, 3.18, 14.53], [-2.19, 8.41, 14.53], [4.97, 5.53, 14.53], [1.1, 1.73, 16.08], [1.69, 4.61, 16.08], [0.0, 0.0, 16.53], [2.79, 2.88, 16.53], [-1.1, 9.8, 16.98], [-1.69, 6.92, 16.98], [2.86, 5.46, 18.53], [-0.08, 8.35, 18.53], [2.19, 3.12, 18.53], [-4.97, 6.0, 18.53], [-1.67, 6.93, 20.04], [-1.12, 9.82, 20.02], [-2.78, 8.64, 20.52], [0.01, 11.51, 20.51], [1.68, 4.61, 20.99], [1.1, 1.73, 20.97], [-2.9, 6.03, 22.57], [0.08, 3.2, 22.52], [-2.16, 8.39, 22.51], [5.01, 5.5, 22.49], [1.19, 1.64, 23.96], [1.65, 4.57, 23.99], [5.52, 5.86, 24.46], [-2.8, 8.68, 24.43], [-1.0, 9.7, 24.73], [-1.65, 6.97, 24.99], [2.93, 6.11, 6.75], [-0.14, 8.99, 6.75], [-2.25, 2.58, 6.57], [-0.53, 5.46, 6.57], [1.05, 7.53, 8.09], [-3.83, 4.64, 8.09], [0.02, 5.78, 8.5], [2.77, 8.66, 8.5], [-1.03, 3.95, 8.93], [3.82, 6.83, 8.93], [-2.73, 5.46, 10.55], [-0.06, 2.58, 10.55], [2.19, 8.9, 10.55], [0.6, 6.01, 10.55], [3.88, 6.92, 12.08], [-1.1, 4.03, 12.08], [2.79, 8.65, 12.53], [0.0, 5.77, 12.53], [-3.88, 4.61, 12.99], [1.1, 7.5, 12.99], [2.71, 6.07, 14.53], [0.08, 8.95, 14.53], [-2.19, 2.64, 14.53], [-0.6, 5.53, 14.53], [1.1, 7.5, 16.08], [-3.88, 4.61, 16.08], [0.0, 5.77, 16.53], [2.79, 8.65, 16.53], [-1.1, 4.03, 16.98], [3.88, 6.92, 16.98], [-2.71, 5.46, 18.53], [-0.08, 2.58, 18.53], [2.19, 8.89, 18.53], [0.6, 6.0, 18.53], [3.89, 6.92, 20.07], [-1.09, 4.04, 20.11], [2.78, 8.64, 20.52], [0.01, 5.78, 20.53], [-3.87, 4.62, 20.97], [1.1, 7.49, 21.04], [2.76, 6.05, 22.56], [0.13, 8.93, 22.67], [-2.23, 2.67, 22.53], [-0.61, 5.6, 22.56], [1.05, 7.54, 24.49], [-3.92, 4.5, 24.14], [-0.07, 5.72, 24.54], [-2.61, 2.91, 24.54], [-0.89, 3.87, 24.79], [3.76, 6.77, 24.67], [0.1, 2.97, 49.56], [2.98, 5.76, 49.54], [0.02, 5.88, 48.73], [-2.56, 2.76, 48.69], [1.38, 4.76, 46.46], [-0.9, 1.3, 46.45], [1.69, 6.84, 46.42], [-1.59, 4.52, 46.42], [3.05, 5.72, 44.13], [0.08, 3.04, 44.16], [-2.61, 2.88, 43.38], [0.12, 5.83, 43.4], [0.11, 2.94, 41.24], [2.95, 5.76, 41.23], [0.02, 5.87, 40.5], [-2.58, 2.78, 40.47], [1.38, 4.76, 38.26], [-0.91, 1.32, 38.26], [1.69, 6.84, 38.22], [-1.59, 4.5, 38.23], [3.05, 5.72, 35.99], [0.09, 3.04, 36.02], [-2.6, 2.89, 35.24], [0.12, 5.83, 35.26], [0.11, 2.94, 33.1], [2.95, 5.76, 33.09], [0.02, 5.87, 32.36], [-2.58, 2.78, 32.33], [1.46, 4.7, 30.18], [-0.96, 1.32, 30.12], [1.67, 6.83, 30.14], [-1.62, 4.57, 30.15], [3.03, 5.76, 28.0], [-0.07, 3.13, 28.02], [-2.81, 2.95, 27.19], [0.15, 5.83, 27.22], [-2.68, 5.86, 49.56], [0.2, 8.64, 49.54], [2.8, 3.0, 48.73], [-5.35, 5.65, 48.69], [-1.41, 7.64, 46.46], [-3.68, 4.18, 46.45], [-1.09, 9.73, 46.42], [1.2, 1.64, 46.42], [0.26, 8.6, 44.13], [-2.7, 5.93, 44.16], [-5.39, 5.77, 43.38], [2.91, 2.95, 43.4], [-2.68, 5.82, 41.24], [0.17, 8.64, 41.23], [2.81, 2.98, 40.5], [-5.37, 5.66, 40.47], [-1.4, 7.64, 38.26], [-3.69, 4.2, 38.26], [-1.09, 9.72, 38.22], [1.19, 1.62, 38.23], [0.26, 8.61, 35.99], [-2.7, 5.93, 36.02], [-5.39, 5.77, 35.24], [2.91, 2.95, 35.26], [-2.68, 5.82, 33.1], [0.17, 8.64, 33.09], [2.81, 2.99, 32.36], [-5.37, 5.66, 32.33], [-1.43, 7.65, 30.1], [-3.76, 4.19, 30.14], [-0.95, 9.67, 29.93], [1.19, 1.67, 30.08], [-0.02, 8.57, 26.43], [-2.76, 6.0, 28.04], [0.17, 0.12, 27.08], [2.64, 3.05, 27.11]], "largest_force_eV_per_A": 0.073}, "notes_on_the_results": {"warnings": ["The joined cell has rearranged, moving an atom of Nd in NdS₂ by 1.5 Å, and another search could end elsewhere.", "The crystals have begun to react or mix, and the values include that. These atoms have lost at least half of their shortest bonds to their own crystal, and are bonded to the other: 1 Nd of NdS₂ (from S to O)."]}, "run_times": ["structure search with the learned potential PET-MAD and D3 (172 atoms): 308 s on 16 vCPUs (AMD EPYC).", "r²SCAN+rVV10 potentials and edges of a bulk crystal in our DFT code, 2 runs (12 to 20 atoms): 6 to 9 s each on 16 vCPUs (AMD EPYC).", "HSE06 band edges of a bulk crystal in our DFT code (20 atoms): 22 s on 60 vCPUs (AMD EPYC).", "HSE06 band edges of a bulk crystal in our DFT code (12 atoms): 29 s on 16 vCPUs (AMD EPYC).", "r²SCAN+rVV10 relaxation of a slab in our DFT code, 5 runs (72 to 172 atoms): 62 to 830 s each on 16 vCPUs (Intel Xeon).", "r²SCAN+rVV10 single point of a slab in our DFT code, 5 runs (72 to 172 atoms): 56 to 854 s each on 16 vCPUs (AMD EPYC, Intel Xeon)."]}